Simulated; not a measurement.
{"reaction": "[V(SiH3)4]2 → 2 V(SiH3)4", "what": "Splitting the dimer of tetrakis(silyl)vanadium, in the gas", "ligands": {"SiH3": "silyl"}, "about": "Each species is calculated as one uncharged molecule in vacuum, in its lowest form found, whatever its form in a real solid, liquid or vapour. Molecules are chosen to fill series, and some have never been made.", "series": ["Splitting the dimer of M(SiH3)4, in the gas", "Splitting the dimer of VZ4, in the gas"], "method": {"program": "The DFT code, in Gaussian basis sets, with all electrons and scalar relativity (X2C).", "structures": "Shapes, conformers and spins were searched with the learned potential OrbMol-v2. The lowest few of each spin were then relaxed in PBE0-D3(BJ), which also gave the harmonic vibrations. That used x2c-TZVPPall on C and H, and the energies' basis on other atoms."}, "no_result": "No intact minimum of V(SiH3)4 was found: in PBE0-D3(BJ) it rearranged as it relaxed, with 1 Si–Si bond formed.", "run_times": ["search over shapes, conformers and spins, with the learned potential OrbMol-v2, 2 runs (17 to 34 atoms): 55 to 865 s each on 4 vCPUs (AMD EPYC).", "PBE0-D3(BJ) relaxations and vibrations, in the DFT code (34 atoms): 397 s on one H200.", "single points in four functionals, with PBE0's charges and bond orders, in the DFT code (34 atoms): 1,096 s on 16 vCPUs (AMD EPYC).", "PBE0-D3(BJ) relaxations and vibrations, in the DFT code (17 atoms): 552 s on 8 vCPUs (AMD EPYC)."]}